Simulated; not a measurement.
{"formula": "Y4Rh9Ga5", "space_group": "R-3m", "property": "plasma frequency and Fermi velocity", "method": {"name": "r²SCAN", "program": "The DFT code and BoltzTraP2 26.3.1", "known_error": "In our tests on 28 metals, its plasma frequencies missed the measured ones by 13% in the median and were mostly too high, most of all in the magnets Fe and FeSn, at 1.7 and 2.6 times the measured."}, "notes": ["BoltzTraP2 interpolated the bands from 4446 irreducible k-points. The sums over the Fermi surface are at 300 K, without spin–orbit coupling. The plasma frequency is Drude's, unscreened. All electrons are taken to have one mean free path λ, which isn't calculated. Correlations that make electrons heavier are left out."], "values": {"plasma_frequency_eV": 3.13, "rms_fermi_velocity_1e5_m_per_s": 3.53, "resistivity_times_mean_free_path_1e-16_ohm_m2": 20.2, "lowest_plasma_frequency_eV": 2.13, "highest_plasma_frequency_eV": 4.5, "resistivity_times_mean_free_path_along_best_axis_1e-16_ohm_m2": 11.5, "resistivity_times_mean_free_path_along_worst_axis_1e-16_ohm_m2": 32.2}, "structure": {"cell": {"a": 5.531, "c": 34.754}, "sites": [["Y", "6c", 0, 0, 0.3528], ["Y", "6c", 0, 0, 0.4512], ["Rh", "9d", 0.5, 0, 0.5], ["Rh", "18h", 0.1642, 0.8358, 0.7226], ["Ga", "3a", 0, 0, 0], ["Ga", "6c", 0, 0, 0.1109], ["Ga", "6c", 0, 0, 0.2219]], "relaxed_in": "r²SCAN", "starting_structure": "a guess, made by putting other elements into another crystal's structure, and relaxing or resizing it with learned potentials"}, "ground_state": {"method": "r²SCAN", "program": "dft", "energy_above_hull_meV_per_atom": 0, "magnetic_order": "none"}, "notes_on_the_results": {"notes": ["The plasma frequency is 2.13 eV in the ab plane and 4.50 along c, with a root mean square of 3.13. On their own k-mesh, these sums have 0.51 states per eV and atom at the Fermi level.", "The resistivity times λ is 32.2 × 10⁻¹⁶ Ω m² in the ab plane and 11.5 along c, with a harmonic mean of 20.2."]}, "run_times": {"this_property": ["r²SCAN single point with band energies, 17 runs (18 atoms, 196 k-points): from 8 s (bands at 42 k-points) to 2.4 min (bands at 741 k-points) on 16 vCPUs, summing to 15 min.", "BoltzTraP2, band interpolation and Boltzmann transport, 5 runs (18 atoms, 8 bands): from 4 s (42 irreducible k-points) to 19 s (1,572 irreducible k-points) on 4 vCPUs (AMD EPYC), summing to 37 s.", "BoltzTraP2, band interpolation and Boltzmann transport (18 atoms, 8 bands, 4,446 irreducible k-points): 98 s on 32 vCPUs (AMD EPYC).", "Together these used 4.8 vCPU-hours."]}}